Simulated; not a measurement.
{"material": "Fd-3m Ge(100) on F-43m ZnTe(100)", "family": "junctions of semiconductors and insulators", "design": {"substrate": "ZnTe", "film": "Ge", "fit": 1}, "method": "One abrupt interface between two stoichiometric slabs in vacuum, at 0 K, with the film strained to the substrate. Indices are on the axes of each space group's standard setting. Each crystal was relaxed beforehand in r²SCAN+rVV10 in VASP. The learned potential PET-MAD ranked its faces and endings, and with D3 chose the arrangement, and but for magnetic metals and some other magnets set the film's thinning and inner displacements and each slab's far face, which DFT holds as they are. r²SCAN+rVV10 in our DFT code (PAW, 480 eV, dipole correction) relaxed up to 6 Å on each side of the interface, and the same atoms of each slab alone, for up to three pairs of endings. The values are those of the pair with the highest work of separation less the cost of its two cuts, which is the potential's less what the bare slabs gain in DFT. Band edges are those of the unstrained bulk crystals in HSE06, plus any spin–orbit shift from r²SCAN in VASP, lined up by the atoms' potentials in each slab's middle, and followed to the interface along any field there.", "check_against_measurements": {"summary": "The valence offsets were compared with published measurements on 103 pairs, whatever face was measured, and the conduction offsets on 40, many of them derived from measured gaps. They were 0.91 and 0.93 eV off (root mean square). Half of the valence offsets were within 0.38 eV, but 19 missed by over 1 eV, and the worst by 3.9 eV. Sorted afterwards, those with a face that is said to be made neutral by a partly filled plane, or with a warning of a field, did no better than predicting no change, and those with a gap of over 6 eV were about 1.2 eV off. The work and the dipole are unchecked. About a fifth of the library was added after this comparison: most of its magnets, ordered alloys and semimetals, every crystal of over 24 atoms, and those with Pr, Nd or a noble gas.", "properties": {"valence offset": {"bar": "missed, with a mean error in a change of 0.92 eV, against a bar of 0.35 and 1.76 for predicting no change", "least_change_taken_as_resolved": "0.95 eV"}, "conduction offset": {"bar": "missed, with a mean error in a change of 0.70 eV, against a bar of 0.35 and 1.42 for predicting no change", "least_change_taken_as_resolved": "0.95 eV"}}}, "known_limit": "Our DFT code often warns that a k-mesh, which is shifted off Γ, lacks the crystal's symmetry. For 107 bulk crystals with that warning, the HSE06 gaps were within 0.1 eV of VASP's. Its effect on the slabs is untested.", "warnings": ["Nothing tests how far the two crystals would react in time, or whether this interface could be grown. Other faces, endings or oxygen contents can give very different values."], "caution": "Some of these results are doubtful; see the notes after them.", "substrate": {"formula": "ZnTe", "space_group": "F-43m", "lattice_lengths_A": [6.085, 6.085, 6.085], "face": "(100)", "cells_in_the_ending": 2, "outer_planes_before_relaxing": "Zn, Te₂ at 1.5 Å", "on_the_relaxed_bare_face": "each element's outermost atom lies at a depth of 0.0 Å for Zn and 0.1 Å for Te", "hse06_gap_eV": 2.03, "r2scan_rvv10_gap_without_spin_orbit_coupling_eV": 1.83, "spin_orbit_coupling_included": true, "bare_ionisation_energy_eV": 5.16, "bare_electron_affinity_eV": 3.13}, "film": {"formula": "Ge", "space_group": "Fd-3m", "lattice_lengths_A": [5.658, 5.658, 5.658], "face": "(100)", "cells_in_the_ending": 1, "outer_planes_before_relaxing": "Ge, Ge at 1.4 Å, Ge at 2.8 Å", "note": "The lattice lengths are the unstrained crystal's, and the bare levels the strained film's.", "hse06_gap_eV": 0.67, "r2scan_rvv10_gap_without_spin_orbit_coupling_eV": 0.44, "spin_orbit_coupling_included": true, "bare_ionisation_energy_eV": 4.48, "bare_electron_affinity_eV": 3.81}, "fit": "5 cells of Ge(100) on 4 of ZnTe(100), with [031] along [01-1], in 74.1 Å² and 138 atoms; the film is strained by −3.8% and −3.8% in the plane and +3.4% along its normal", "values": {"valence_offset_eV": 1.15, "conduction_offset_eV": -0.21, "work_of_separation_J_per_m2": 0.97, "shortest_distance_across_A": 2.37, "interface_dipole_eV": 0.47, "alignment": "straddling (type I), with the lower conduction edge in Ge and the higher valence edge in Ge"}, "standard_errors": {}, "definitions": {"valence_offset_eV": "The film's valence edge less the substrate's.", "conduction_offset_eV": "The film's conduction edge less the substrate's.", "work_of_separation_J_per_m2": "The energy to part the interface into two relaxed slabs, with the film still strained.", "shortest_distance_across_A": "The shortest distance between an atom of the substrate and one of the film.", "interface_dipole_eV": "How far joining raises the film's levels against the substrate's, from where a common vacuum level puts them."}, "search": ["the learned potential PET-MAD, with D3's dispersion, relaxed 32 placings of 2 pairs of endings, and has a work of separation of 0.94 J/m² for this one", "ZnTe(100) is made neutral by a partly filled outer plane, and ends, before relaxing and in 2 cells of its face, in Zn, Te₂ at 1.5 Å", "Ge ends, before relaxing and in one cell of its face, in Ge, Ge at 1.4 Å, Ge at 2.8 Å", "the far face of Ge, away from the interface, is capped with hydrogen, which the count of atoms includes"], "other_endings": ["in the same DFT with ZnTe ending in Te, Zn₂ at 1.5 Å, which ranks 0.09 J/m² behind: valence offset +1.25 eV, conduction offset −0.12 eV, dipole −0.45 eV and work of separation 1.11 J/m², with a bare ionisation energy of 6.17 eV for ZnTe and Ge–Zn nearest across (its joined cell's furthest atom, of Ge, moved 0.82 Å; less sure, for states deep in a bare slab's gap and a rearranged bare slab)"], "bonding": "shortest distance across 2.37 Å (Ge–Zn, the film's atom first); contacts within 1.17 times their covalent radii and 0.7 Å of both atoms' shortest: Ge–Zn 4.1 per nm² at 2.37–2.54 Å, Ge–Te 4.1 per nm² at 2.79–2.86 Å", "structure": {"cell_A": [[0.0, 8.606, 0.0], [-8.606, 0.0, 0.0], [0.0, 0.0, 53.76]], "symbols": "Zn Te Te Zn Zn Te Te Zn Zn Te Te Zn Zn Te Te Zn Zn Te Te Zn Zn Te Te Zn Zn Te Te Zn Zn Te Te Zn Zn Te Te Zn Zn Te Te Zn Zn Te Te Zn Zn Te Te Zn Ge Ge Ge Ge Ge Ge Ge Ge Ge Ge Ge Ge Ge Ge Ge Ge H H Ge Ge Ge Ge Ge Ge Ge Ge Ge Ge Ge Ge Ge Ge Ge Ge H H Ge Ge Ge Ge Ge Ge Ge Ge Ge Ge Ge Ge Ge Ge Ge Ge H H Ge Ge Ge Ge Ge Ge Ge Ge Ge Ge Ge Ge Ge Ge Ge Ge H H Ge Ge Ge Ge Ge Ge Ge Ge Ge Ge Ge Ge Ge Ge Ge Ge H H", "substrate_atoms": 48, "positions_from_the_learned_potential_A": [[-4.31, 4.31, 6.52], [-8.6, 6.18, 6.56], [-8.6, 2.44, 6.56], [-2.15, 6.45, 8.15], [-2.15, 2.15, 8.15], [-2.16, 4.3, 9.69], [-6.44, 4.3, 9.69], [-4.3, 4.3, 11.21], [0.0, 4.3, 11.21], [0.0, 6.45, 12.74], [0.0, 2.15, 12.74], [-2.15, 6.45, 14.26], [-2.15, 2.15, 14.26], [-2.15, 4.3, 15.78], [-6.45, 4.3, 15.78], [-4.3, 4.3, 17.3], [0.0, 4.3, 17.3], [-0.05, 6.41, 18.86], [-0.02, 2.19, 18.8], [-2.14, 6.63, 20.5], [-2.13, 2.27, 20.34], [-2.17, 4.43, 22.04], [-6.12, 4.05, 21.94], [-8.34, 5.05, 22.66], [-0.0, 0.01, 6.52], [-4.3, 1.87, 6.56], [-4.3, 6.74, 6.56], [-6.45, 2.15, 8.15], [-6.45, 6.46, 8.15], [-6.47, 0.0, 9.69], [-2.14, 0.0, 9.69], [0.0, 0.0, 11.21], [-4.3, 0.0, 11.21], [-4.3, 2.15, 12.74], [-4.3, 6.45, 12.74], [-6.45, 2.15, 14.26], [-6.45, 6.45, 14.26], [-6.45, 0.0, 15.78], [-2.15, 0.0, 15.78], [0.0, 0.0, 17.3], [-4.3, 0.0, 17.3], [-4.27, 2.15, 18.83], [-4.22, 6.45, 18.86], [-6.47, 2.04, 20.26], [-6.4, 6.47, 20.23], [-6.87, 8.51, 21.68], [-2.17, 0.26, 22.01], [-4.69, 0.34, 22.95], [-7.05, 4.32, 46.28], [-0.17, 3.45, 44.85], [-7.92, 1.73, 43.4], [-6.2, 2.59, 41.93], [-7.06, 4.31, 40.47], [-5.34, 5.17, 39.01], [-4.48, 3.45, 37.55], [-6.2, 2.59, 36.08], [-7.06, 4.31, 34.62], [-0.18, 3.45, 33.16], [-7.92, 1.73, 31.69], [-6.2, 2.59, 30.23], [-7.14, 4.26, 28.76], [-0.17, 3.4, 27.15], [-7.81, 1.76, 25.54], [-5.78, 2.29, 24.12], [-6.54, 3.28, 47.24], [-7.59, 5.38, 47.22], [-3.61, 6.04, 46.28], [-5.33, 5.17, 44.85], [-4.47, 3.45, 43.4], [-2.75, 4.32, 41.93], [-3.62, 6.04, 40.47], [-1.9, 6.9, 39.01], [-1.04, 5.17, 37.55], [-2.76, 4.31, 36.08], [-3.62, 6.04, 34.62], [-5.34, 5.17, 33.16], [-4.48, 3.45, 31.69], [-2.76, 4.31, 30.23], [-3.7, 6.0, 28.81], [-5.44, 5.13, 27.33], [-4.5, 3.5, 25.78], [-3.05, 5.06, 24.59], [-3.09, 5.0, 47.24], [-4.15, 7.1, 47.22], [-5.33, 0.88, 46.28], [-7.05, 0.01, 44.85], [-6.19, 6.89, 43.4], [-4.48, 7.76, 41.93], [-5.34, 0.87, 40.47], [-3.62, 1.73, 39.01], [-2.76, 0.01, 37.55], [-4.48, 7.76, 36.08], [-5.34, 0.87, 34.62], [-7.06, 0.01, 33.16], [-6.2, 6.9, 31.69], [-4.48, 7.76, 30.23], [-5.29, 0.91, 28.74], [-7.02, 0.11, 27.24], [-6.23, 6.88, 25.88], [-4.26, 7.26, 24.55], [-4.82, 8.45, 47.24], [-5.87, 1.93, 47.22], [-1.89, 2.6, 46.28], [-3.61, 1.73, 44.85], [-2.75, 0.01, 43.4], [-1.03, 0.87, 41.93], [-1.9, 2.59, 40.47], [-0.18, 3.45, 39.01], [-7.92, 1.73, 37.55], [-1.04, 0.87, 36.08], [-1.9, 2.59, 34.62], [-3.62, 1.73, 33.16], [-2.76, 0.01, 31.69], [-1.04, 0.87, 30.23], [-1.86, 2.6, 28.73], [-3.58, 1.78, 27.24], [-2.73, 8.5, 25.98], [-0.81, 0.16, 24.49], [-1.37, 1.56, 47.24], [-2.43, 3.65, 47.22], [-0.17, 7.77, 46.28], [-1.89, 6.9, 44.85], [-1.03, 5.17, 43.4], [-7.92, 6.04, 41.93], [-0.18, 7.76, 40.47], [-7.06, 0.01, 39.01], [-6.2, 6.9, 37.55], [-7.92, 6.04, 36.08], [-0.18, 7.76, 34.62], [-1.9, 6.9, 33.16], [-1.04, 5.17, 31.69], [-7.92, 6.04, 30.23], [-0.09, 7.81, 28.8], [-1.89, 6.89, 27.53], [-1.03, 5.31, 25.94], [-8.19, 6.57, 24.46], [-8.26, 6.72, 47.24], [-0.71, 0.21, 47.22]], "relaxed_positions_A": [[-4.31, 4.31, 6.52], [-8.6, 6.18, 6.56], [-8.6, 2.44, 6.56], [-2.15, 6.45, 8.15], [-2.15, 2.15, 8.15], [-2.16, 4.3, 9.69], [-6.44, 4.3, 9.69], [-4.3, 4.3, 11.21], [0.0, 4.3, 11.21], [0.0, 6.45, 12.74], [0.0, 2.15, 12.74], [-2.15, 6.45, 14.26], [-2.15, 2.15, 14.26], [-2.15, 4.3, 15.78], [-6.45, 4.3, 15.78], [-4.3, 4.3, 17.3], [0.0, 4.3, 17.3], [-0.06, 6.42, 18.85], [-0.01, 2.19, 18.79], [-2.15, 6.64, 20.53], [-2.1, 2.29, 20.36], [-2.19, 4.45, 22.04], [-6.12, 4.03, 21.96], [-8.34, 5.07, 22.64], [-0.0, 0.01, 6.52], [-4.3, 1.87, 6.56], [-4.3, 6.74, 6.56], [-6.45, 2.15, 8.15], [-6.45, 6.46, 8.15], [-6.47, 0.0, 9.69], [-2.14, 0.0, 9.69], [0.0, 0.0, 11.21], [-4.3, 0.0, 11.21], [-4.3, 2.15, 12.74], [-4.3, 6.45, 12.74], [-6.45, 2.15, 14.26], [-6.45, 6.45, 14.26], [-6.45, 0.0, 15.78], [-2.15, 0.0, 15.78], [0.0, 0.0, 17.3], [-4.3, 0.0, 17.3], [-4.26, 2.15, 18.82], [-4.23, 6.45, 18.85], [-6.46, 2.04, 20.28], [-6.41, 6.47, 20.24], [-6.85, 8.51, 21.68], [-2.13, 0.27, 22.02], [-4.65, 0.32, 22.92], [-7.05, 4.32, 46.24], [-0.16, 3.45, 44.81], [-7.91, 1.72, 43.36], [-6.19, 2.59, 41.9], [-7.06, 4.31, 40.44], [-5.34, 5.17, 38.97], [-4.48, 3.45, 37.51], [-6.2, 2.59, 36.05], [-7.06, 4.31, 34.58], [-0.17, 3.45, 33.12], [-7.92, 1.73, 31.66], [-6.2, 2.59, 30.19], [-7.14, 4.24, 28.74], [-0.17, 3.39, 27.13], [-7.82, 1.75, 25.53], [-5.76, 2.24, 24.16], [-6.53, 3.27, 47.21], [-7.59, 5.37, 47.18], [-3.61, 6.04, 46.24], [-5.33, 5.17, 44.81], [-4.47, 3.44, 43.36], [-2.75, 4.31, 41.9], [-3.61, 6.03, 40.44], [-1.89, 6.89, 38.97], [-1.03, 5.17, 37.51], [-2.75, 4.31, 36.05], [-3.61, 6.03, 34.58], [-5.34, 5.17, 33.12], [-4.48, 3.45, 31.66], [-2.75, 4.31, 30.19], [-3.69, 5.99, 28.77], [-5.44, 5.12, 27.34], [-4.51, 3.51, 25.79], [-3.05, 5.07, 24.62], [-3.09, 5.0, 47.21], [-4.15, 7.09, 47.18], [-5.33, 0.87, 46.24], [-7.05, 0.0, 44.81], [-6.19, 6.89, 43.36], [-4.47, 7.75, 41.9], [-5.34, 0.86, 40.44], [-3.61, 1.73, 38.97], [-2.75, 0.0, 37.51], [-4.48, 7.75, 36.05], [-5.34, 0.86, 34.58], [-7.06, 0.0, 33.12], [-6.2, 6.89, 31.66], [-4.48, 7.75, 30.19], [-5.3, 0.91, 28.72], [-7.02, 0.1, 27.23], [-6.24, 6.87, 25.89], [-4.28, 7.24, 24.55], [-4.81, 8.44, 47.21], [-5.87, 1.93, 47.18], [-1.89, 2.59, 46.24], [-3.61, 1.72, 44.81], [-2.75, 0.0, 43.36], [-1.03, 0.87, 41.9], [-1.89, 2.59, 40.44], [-0.17, 3.45, 38.97], [-7.92, 1.73, 37.51], [-1.03, 0.86, 36.05], [-1.89, 2.59, 34.58], [-3.61, 1.73, 33.12], [-2.75, 0.0, 31.66], [-1.03, 0.86, 30.19], [-1.86, 2.59, 28.7], [-3.58, 1.77, 27.23], [-2.77, 8.49, 25.96], [-0.81, 0.13, 24.53], [-1.37, 1.55, 47.21], [-2.43, 3.65, 47.18], [-0.17, 7.76, 46.24], [-1.89, 6.89, 44.81], [-1.03, 5.17, 43.36], [-7.91, 6.03, 41.9], [-0.17, 7.75, 40.44], [-7.06, 0.0, 38.97], [-6.2, 6.89, 37.51], [-7.92, 6.03, 36.05], [-0.17, 7.75, 34.58], [-1.89, 6.89, 33.12], [-1.03, 5.17, 31.66], [-7.92, 6.03, 30.19], [-0.09, 7.8, 28.76], [-1.89, 6.89, 27.5], [-1.01, 5.3, 25.93], [-8.18, 6.57, 24.46], [-8.25, 6.72, 47.21], [-0.71, 0.2, 47.18]], "largest_force_eV_per_A": 0.01}, "notes_on_the_results": {"warnings": ["ZnTe's bare levels, and so the dipole, are those of its partly filled plane, and may be far from a real surface's. So may the line-up, where the crystals hardly bond.", "Alone, the slab of Ge has states deep in its gap, as a face that isn't fully reconstructed does. Its bare levels, the dipole and the work may therefore be far from a real surface's, and so may the line-up where the crystals hardly bond.", "Alone, the slab of ZnTe has rearranged, moving an atom of Zn by 1.4 Å. Its bare levels are that slab's, and the work is measured against it.", "Alone, the slab of Ge has rearranged, moving an atom of Ge by 1.2 Å. Its bare levels are that slab's, and the work is measured against it."]}, "run_times": ["structure search with the learned potential PET-MAD and D3 (138 atoms): 198 s on 16 vCPUs (Intel Xeon).", "r²SCAN+rVV10 potentials and edges of a bulk crystal in our DFT code, 2 runs (2 atoms): 3 to 4 s each on 16 vCPUs (AMD EPYC).", "HSE06 band edges of a bulk crystal in our DFT code, 2 runs (2 atoms): 4 to 26 s each on 16 vCPUs (AMD EPYC, Intel Xeon).", "r²SCAN+rVV10 relaxation of a slab in our DFT code, 5 runs (48 to 138 atoms): 32 to 313 s each on 16 vCPUs (AMD EPYC, Intel Xeon).", "r²SCAN+rVV10 single point of a slab in our DFT code, 2 runs (138 atoms): 182 to 305 s each on 60 vCPUs (Intel Xeon).", "r²SCAN+rVV10 single point of a slab in our DFT code, 3 runs (48 to 90 atoms): 92 to 114 s each on 16 vCPUs (AMD EPYC, Intel Xeon)."]}